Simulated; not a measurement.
{"material": "R-3m B₆O(01-12) on I4/mcm Ba₃SiO₅(110)", "family": "junctions of semiconductors and insulators", "design": {"substrate": "Ba3SiO5", "film": "B6O", "fit": 1}, "method": "One abrupt interface between two stoichiometric slabs in vacuum, at 0 K, with the film strained to the substrate. Each crystal was relaxed beforehand in r²SCAN+rVV10 in VASP. The learned potential PET-MAD ranked its faces and endings, and with D3 chose the arrangement, and but for a ferromagnet set the film's thinning and inner displacements and each slab's far face, which DFT holds as they are. r²SCAN+rVV10 in our DFT code (PAW, 480 eV, dipole correction) relaxed up to 6 Å on each side of the interface, and the same atoms of each slab alone, for up to three pairs of endings. The values are those of the pair with the highest work of separation less what its two cuts cost in the potential. Band edges are those of the unstrained bulk crystals in HSE06, plus any spin–orbit shift from r²SCAN in VASP, lined up by the atoms' potentials in each slab's middle, and followed to the interface along any field there.", "check_against_measurements": {"summary": "The valence offsets were compared with published measurements on 103 pairs, whatever face was measured, and the conduction offsets on 40, many of them derived from measured gaps. They were 0.91 and 0.93 eV off (root mean square). Half of the valence offsets were within 0.38 eV, but 19 missed by over 1 eV, and the worst by 3.9 eV. Sorted afterwards, those with a face that is said to be made neutral by a partly filled plane, or with a warning of a field, did no better than predicting no change, and those with a gap of over 6 eV were about 1.2 eV off. The work and the dipole are unchecked. About a fifth of the library was added after this comparison: most of its magnets, ordered alloys and semimetals, every crystal of over 24 atoms, and those with Pr, Nd or a noble gas.", "properties": {"valence offset": {"bar": "missed, with a mean error in a change of 0.92 eV, against a bar of 0.35 and 1.76 for predicting no change", "least_change_taken_as_resolved": "0.95 eV"}, "conduction offset": {"bar": "missed, with a mean error in a change of 0.70 eV, against a bar of 0.35 and 1.42 for predicting no change", "least_change_taken_as_resolved": "0.95 eV"}}}, "known_limit": "Where a line on other endings gives only their values, their warnings weren't printed. Such an ending may have a field, charge in its bands, next to no gap or rearranged atoms, as about half of those in a test of junctions did. Our DFT code often warns that a k-mesh, which is shifted off Γ, lacks the crystal's symmetry. For 107 bulk crystals with that warning, the HSE06 gaps were within 0.1 eV of VASP's. Its effect on the slabs is untested.", "warnings": ["Nothing tests whether the two crystals would react, or whether this interface could be grown. Other faces, endings or oxygen contents can give very different values."], "substrate": {"formula": "Ba3SiO5", "space_group": "I4/mcm", "lattice_lengths_A": [7.252, 7.252, 11.241], "face": "(110)", "cells_in_the_ending": 1, "outer_planes_before_relaxing": "Ba₂O₂, Ba at 0.7 Å, O₂ at 1.3 Å, Ba₂Si₂O₄ at 2.6 Å", "hse06_gap_eV": 4.94, "spin_orbit_coupling_included": true, "bare_ionisation_energy_eV": 4.61, "bare_electron_affinity_eV": -0.33}, "film": {"formula": "B6O", "space_group": "R-3m", "lattice_lengths_A": [5.373, 5.373, 12.259], "face": "(01-12)", "cells_in_the_ending": 1, "outer_planes_before_relaxing": "B₃, O at 0.6 Å, B₂ at 1.0 Å, B₂ at 1.5 Å", "hse06_gap_eV": 2.8, "spin_orbit_coupling_included": false, "bare_ionisation_energy_eV": 6.48, "bare_electron_affinity_eV": 3.68}, "fit": "2 cells of B₆O(01-12) on 1 of Ba₃SiO₅(110), with [20-2-1] along [1-11], in 57.6 Å² and 212 atoms; the film is strained by +4.6% and −0.1% in the plane and −0.9% along its normal", "values": {"valence_offset_eV": 1.47, "conduction_offset_eV": -0.67, "work_of_separation_J_per_m2": 2.32, "shortest_distance_across_A": 1.44, "interface_dipole_eV": 3.33, "alignment": "straddling (type I), with the lower conduction edge in B₆O and the higher valence edge in B₆O"}, "standard_errors": {}, "definitions": {"valence_offset_eV": "The film's valence edge less the substrate's.", "conduction_offset_eV": "The film's conduction edge less the substrate's.", "work_of_separation_J_per_m2": "The energy to part the interface into two relaxed slabs, with the film still strained.", "shortest_distance_across_A": "The shortest distance between an atom of the substrate and one of the film.", "interface_dipole_eV": "How far joining raises the film's levels against the substrate's, from where a common vacuum level puts them."}, "search": ["the learned potential PET-MAD, with D3's dispersion, relaxed 32 placings of 3 pairs of endings, and has a work of separation of 2.69 J/m² for this one", "Ba₃SiO₅ ends, before relaxing and in one cell of its face, in Ba₂O₂, Ba at 0.7 Å, O₂ at 1.3 Å, Ba₂Si₂O₄ at 2.6 Å", "B₆O ends, before relaxing and in one cell of its face, in B₃, O at 0.6 Å, B₂ at 1.0 Å, B₂ at 1.5 Å"], "other_endings": ["in the same DFT with Ba₃SiO₅ ending in Ba, O₂ at 0.6 Å, Ba₂Si₂O₄ at 1.9 Å, which ranks 0.52 J/m² behind: valence offset +0.80 eV, conduction offset −1.33 eV, dipole +2.88 eV and work of separation 1.82 J/m²", "in the same DFT with Ba₃SiO₅ ending in BaO, Ba at 0.7 Å, O₂ at 1.3 Å, Ba₂Si₂O₄ at 2.6 Å, which ranks 0.89 J/m² behind: valence offset +0.14 eV, conduction offset −2.00 eV, dipole +2.39 eV and work of separation 1.40 J/m²"], "bonding": "shortest distance across 1.44 Å (B–O, the film's atom first); contacts within 1.17 times their covalent radii and 0.7 Å of both atoms' shortest: B–O 3.5 per nm² at 1.44 Å, O–Ba 3.5 per nm² at 2.50 Å, B–Ba 10.4 per nm² at 3.01–3.16 Å", "structure": {"cell_A": [[7.608, 0.0, 0.0], [-0.696, 7.576, 0.0], [0.0, 0.0, 51.84]], "symbols": "Ba O O Ba Ba Si Si O O O O O O Ba Ba Ba O O Ba O O Ba Ba Si Si O O O O O O Ba Ba Ba O O Ba O O Ba Ba Si Si O O O O O O Ba Ba Ba O O Ba O O Ba Ba Si Si O O O O O O Ba Ba Ba O O B B B O B B B B B B O B B B B B B O B B B B B B O B B B B B B O B B B B B B O B B B B B B O B B B B B B O B B B B B B O B B B B B B O B B B B B B O B B B B B B O B B B B B B O B B B B B B O B B B B B B O B B B B B B O B B B B B B O B B B B B B O B B B B B B O B B B B B B O B B B", "substrate_atoms": 72, "positions_from_the_learned_potential_A": [[1.72, 1.9, 6.53], [3.86, 6.89, 6.95], [6.52, 4.48, 6.95], [6.36, 6.98, 8.08], [4.0, 4.39, 8.09], [-0.29, 3.73, 8.12], [3.74, 0.05, 8.12], [3.8, 1.72, 8.08], [7.26, 2.07, 8.07], [1.39, 7.42, 8.07], [1.37, 3.94, 8.09], [6.67, 4.32, 9.53], [3.69, 7.04, 9.52], [1.73, 1.89, 10.09], [1.38, 5.68, 10.71], [5.53, 1.9, 10.71], [3.5, 3.84, 10.67], [6.87, 7.53, 10.67], [5.18, 5.68, 11.42], [0.38, 3.13, 12.01], [3.08, 0.66, 12.01], [2.98, 3.27, 13.33], [0.47, 0.52, 13.33], [3.8, 0.0, 13.33], [7.26, 3.79, 13.33], [-0.19, 5.42, 13.33], [2.95, 5.94, 13.33], [5.65, 3.48, 13.33], [5.42, 0.31, 13.33], [3.08, 0.66, 14.64], [0.38, 3.13, 14.64], [5.18, 5.68, 15.19], [5.53, 1.89, 15.89], [1.38, 5.68, 15.89], [0.0, 0.0, 15.89], [3.46, 3.79, 15.89], [1.73, 1.89, 16.59], [3.83, 6.91, 17.14], [6.53, 4.45, 17.14], [6.44, 7.06, 18.45], [3.93, 4.3, 18.45], [7.26, 3.79, 18.45], [3.8, 0.0, 18.45], [3.96, 1.63, 18.45], [7.1, 2.15, 18.45], [1.5, 7.27, 18.45], [1.26, 4.1, 18.45], [6.53, 4.45, 19.77], [3.83, 6.91, 19.77], [1.73, 1.89, 20.32], [1.38, 5.68, 21.01], [5.54, 1.89, 21.01], [3.42, 3.75, 21.09], [0.03, 0.04, 21.09], [5.19, 5.69, 21.69], [0.36, 3.14, 22.3], [3.1, 0.64, 22.3], [2.95, 3.22, 23.63], [0.55, 0.6, 23.65], [3.15, 7.52, 23.58], [7.21, 3.82, 23.58], [-0.22, 5.46, 23.58], [3.01, 5.89, 23.55], [5.59, 3.53, 23.55], [5.46, 0.27, 23.58], [3.16, 0.54, 24.93], [0.26, 3.2, 24.93], [5.22, 5.71, 25.35], [5.45, 1.85, 26.03], [1.35, 5.58, 26.03], [6.87, 7.52, 26.38], [3.55, 3.89, 26.32], [2.08, 2.26, 45.31], [0.55, 1.79, 45.05], [1.74, 0.7, 45.05], [0.44, 4.64, 44.71], [1.0, 3.38, 44.38], [3.29, 1.29, 44.39], [0.43, 0.46, 43.95], [6.23, 6.82, 43.92], [2.19, 0.19, 43.46], [0.0, 2.19, 43.46], [6.24, 2.66, 43.04], [2.8, 1.72, 42.69], [1.47, 2.93, 42.69], [1.1, 1.2, 42.44], [5.73, 2.1, 41.76], [4.02, 1.59, 41.52], [1.23, 4.14, 41.52], [0.61, 0.66, 41.14], [0.51, 6.88, 40.72], [6.82, 1.13, 40.73], [-0.07, 4.08, 40.29], [6.4, 2.83, 40.25], [1.67, 3.82, 39.82], [3.66, 2.0, 39.82], [2.27, 2.47, 39.4], [6.45, 1.53, 39.03], [0.95, 6.55, 39.02], [4.75, 1.02, 38.77], [1.76, 1.92, 38.1], [0.06, 1.41, 37.84], [1.41, 0.18, 37.84], [0.1, 4.26, 37.47], [0.69, 2.91, 37.05], [2.85, 0.95, 37.05], [0.11, 0.11, 36.61], [2.43, 2.65, 36.58], [1.15, 7.43, 36.15], [7.3, 1.81, 36.15], [5.9, 2.29, 35.73], [2.48, 1.35, 35.35], [1.13, 2.58, 35.35], [0.78, 0.83, 35.1], [5.4, 1.74, 34.43], [3.7, 1.23, 34.17], [0.89, 3.79, 34.17], [0.28, 0.29, 33.79], [0.18, 6.51, 33.38], [6.49, 0.77, 33.38], [7.2, 3.72, 32.94], [6.07, 2.47, 32.91], [1.33, 3.45, 32.47], [3.33, 1.63, 32.47], [1.94, 2.11, 32.07], [6.12, 1.17, 31.68], [0.61, 6.19, 31.68], [0.26, 4.44, 31.43], [1.44, 1.57, 30.78], [7.37, 1.04, 30.51], [0.38, 7.42, 30.51], [-0.25, 3.88, 30.15], [0.36, 2.56, 29.73], [2.53, 0.58, 29.73], [6.69, 7.32, 29.28], [2.11, 2.3, 29.23], [0.83, 6.99, 28.84], [6.89, 1.45, 28.84], [5.55, 1.9, 28.56], [1.98, 0.97, 28.13], [0.8, 2.05, 28.13], [0.38, 0.4, 27.64], [5.53, 6.05, 45.31], [4.0, 5.58, 45.05], [5.2, 4.49, 45.05], [4.6, 0.86, 44.71], [4.46, 7.17, 44.38], [6.74, 5.08, 44.39], [3.88, 4.24, 43.95], [2.78, 3.03, 43.92], [5.65, 3.98, 43.46], [3.46, 5.98, 43.46], [2.09, 6.45, 43.04], [6.25, 5.51, 42.69], [4.92, 6.72, 42.69], [4.56, 4.99, 42.44], [1.58, 5.89, 41.76], [-0.13, 5.38, 41.52], [5.38, 0.36, 41.52], [4.07, 4.44, 41.14], [4.66, 3.09, 40.72], [2.67, 4.92, 40.73], [4.08, 0.29, 40.29], [2.25, 6.62, 40.25], [5.82, 0.03, 39.82], [-0.49, 5.78, 39.82], [5.72, 6.26, 39.4], [2.3, 5.32, 39.03], [5.1, 2.76, 39.02], [0.6, 4.8, 38.77], [5.22, 5.71, 38.1], [3.52, 5.2, 37.84], [4.86, 3.97, 37.84], [4.25, 0.47, 37.47], [4.15, 6.7, 37.05], [6.31, 4.74, 37.05], [3.57, 3.9, 36.61], [5.89, 6.44, 36.58], [5.31, 3.64, 36.15], [3.15, 5.6, 36.15], [1.75, 6.08, 35.73], [5.94, 5.14, 35.35], [4.58, 6.37, 35.35], [4.23, 4.62, 35.1], [1.25, 5.53, 34.43], [-0.46, 5.01, 34.17], [4.35, 7.57, 34.17], [3.74, 4.08, 33.79], [4.33, 2.73, 33.38], [2.33, 4.56, 33.38], [3.05, 7.5, 32.94], [1.92, 6.26, 32.91], [4.79, 7.24, 32.47], [6.79, 5.42, 32.47], [5.39, 5.89, 32.08], [1.97, 4.95, 31.68], [4.76, 2.4, 31.68], [4.41, 0.66, 31.43], [4.89, 5.35, 30.79], [3.21, 4.82, 30.51], [4.52, 3.62, 30.51], [3.9, 0.09, 30.15], [3.82, 6.34, 29.75], [5.98, 4.37, 29.74], [3.24, 3.54, 29.26], [5.57, 6.09, 29.27], [4.98, 3.22, 28.84], [2.76, 5.24, 28.85], [1.4, 5.69, 28.56], [5.49, 4.78, 28.14], [4.27, 5.89, 28.15], [3.87, 4.23, 27.66]], "relaxed_positions_A": [[1.72, 1.9, 6.53], [3.86, 6.89, 6.95], [6.52, 4.48, 6.95], [6.36, 6.98, 8.08], [4.0, 4.39, 8.09], [-0.29, 3.73, 8.12], [3.74, 0.05, 8.12], [3.8, 1.72, 8.08], [7.26, 2.07, 8.07], [1.39, 7.42, 8.07], [1.37, 3.94, 8.09], [6.67, 4.32, 9.53], [3.69, 7.04, 9.52], [1.73, 1.89, 10.09], [1.38, 5.68, 10.71], [5.53, 1.9, 10.71], [3.5, 3.84, 10.67], [6.87, 7.53, 10.67], [5.18, 5.68, 11.42], [0.38, 3.13, 12.01], [3.08, 0.66, 12.01], [2.98, 3.27, 13.33], [0.47, 0.52, 13.33], [3.8, 0.0, 13.33], [7.26, 3.79, 13.33], [-0.19, 5.42, 13.33], [2.95, 5.94, 13.33], [5.65, 3.48, 13.33], [5.42, 0.31, 13.33], [3.08, 0.66, 14.64], [0.38, 3.13, 14.64], [5.18, 5.68, 15.19], [5.53, 1.89, 15.89], [1.38, 5.68, 15.89], [0.0, 0.0, 15.89], [3.46, 3.79, 15.89], [1.73, 1.89, 16.59], [3.83, 6.91, 17.14], [6.53, 4.45, 17.14], [6.44, 7.06, 18.45], [3.93, 4.3, 18.45], [7.26, 3.79, 18.45], [3.8, 0.0, 18.45], [3.96, 1.63, 18.45], [7.1, 2.15, 18.45], [1.5, 7.27, 18.45], [1.26, 4.1, 18.45], [6.53, 4.45, 19.77], [3.83, 6.91, 19.77], [1.73, 1.89, 20.32], [1.38, 5.69, 21.03], [5.54, 1.9, 21.03], [3.43, 3.76, 21.06], [0.04, 0.04, 21.06], [5.19, 5.69, 21.68], [0.38, 3.14, 22.29], [3.09, 0.66, 22.29], [2.95, 3.23, 23.67], [0.56, 0.61, 23.7], [3.16, 7.53, 23.56], [7.22, 3.83, 23.55], [-0.22, 5.48, 23.53], [3.02, 5.9, 23.52], [5.6, 3.54, 23.52], [5.48, 0.28, 23.53], [3.2, 0.55, 24.91], [0.25, 3.23, 24.91], [5.24, 5.74, 25.31], [5.46, 1.88, 26.04], [1.37, 5.6, 26.04], [6.85, 7.5, 26.37], [3.57, 3.91, 26.3], [2.07, 2.26, 45.31], [0.54, 1.79, 45.05], [1.74, 0.69, 45.05], [0.44, 4.64, 44.71], [0.99, 3.37, 44.38], [3.28, 1.29, 44.39], [0.42, 0.45, 43.95], [6.22, 6.81, 43.92], [2.19, 0.18, 43.46], [-0.01, 2.19, 43.46], [6.24, 2.66, 43.04], [2.79, 1.71, 42.69], [1.46, 2.92, 42.69], [1.1, 1.19, 42.44], [5.72, 2.1, 41.76], [4.02, 1.59, 41.52], [1.22, 4.14, 41.52], [0.6, 0.65, 41.14], [0.5, 6.88, 40.72], [6.81, 1.13, 40.73], [-0.08, 4.08, 40.29], [6.39, 2.83, 40.25], [1.66, 3.81, 39.82], [3.66, 1.99, 39.82], [2.26, 2.47, 39.4], [6.44, 1.53, 39.03], [0.94, 6.54, 39.02], [4.74, 1.01, 38.77], [1.75, 1.92, 38.1], [0.05, 1.4, 37.84], [1.4, 0.17, 37.84], [0.09, 4.26, 37.47], [0.68, 2.9, 37.05], [2.84, 0.94, 37.05], [0.1, 0.11, 36.61], [2.42, 2.64, 36.58], [1.14, 7.42, 36.15], [7.29, 1.81, 36.15], [5.89, 2.28, 35.73], [2.47, 1.34, 35.35], [1.12, 2.57, 35.35], [0.77, 0.83, 35.1], [5.39, 1.74, 34.43], [3.69, 1.22, 34.17], [0.88, 3.78, 34.17], [0.27, 0.28, 33.8], [0.17, 6.51, 33.38], [6.48, 0.76, 33.38], [7.19, 3.71, 32.94], [6.06, 2.46, 32.91], [1.33, 3.45, 32.47], [3.32, 1.62, 32.47], [1.93, 2.1, 32.06], [6.11, 1.16, 31.67], [0.61, 6.18, 31.67], [0.25, 4.43, 31.43], [1.43, 1.56, 30.77], [7.35, 1.03, 30.5], [0.36, 7.41, 30.5], [-0.26, 3.87, 30.15], [0.36, 2.54, 29.71], [2.51, 0.58, 29.71], [6.67, 7.3, 29.27], [2.08, 2.27, 29.25], [0.8, 6.99, 28.82], [6.9, 1.43, 28.82], [5.54, 1.9, 28.54], [1.97, 0.96, 28.09], [0.79, 2.04, 28.09], [0.36, 0.38, 27.67], [5.52, 6.05, 45.31], [4.0, 5.57, 45.05], [5.19, 4.48, 45.05], [4.59, 0.85, 44.71], [4.45, 7.16, 44.38], [6.73, 5.08, 44.39], [3.87, 4.24, 43.95], [2.77, 3.03, 43.92], [5.64, 3.97, 43.46], [3.45, 5.97, 43.46], [2.08, 6.44, 43.04], [6.24, 5.5, 42.69], [4.92, 6.71, 42.69], [4.55, 4.98, 42.44], [1.57, 5.88, 41.76], [-0.14, 5.38, 41.52], [5.38, 0.35, 41.52], [4.06, 4.44, 41.14], [4.66, 3.09, 40.72], [2.66, 4.92, 40.73], [4.07, 0.29, 40.29], [2.24, 6.62, 40.25], [5.81, 0.03, 39.82], [-0.5, 5.78, 39.82], [5.71, 6.25, 39.4], [2.29, 5.32, 39.03], [5.09, 2.76, 39.02], [0.59, 4.8, 38.77], [5.21, 5.71, 38.1], [3.51, 5.19, 37.84], [4.85, 3.96, 37.84], [4.24, 0.47, 37.47], [4.14, 6.69, 37.05], [6.3, 4.73, 37.05], [3.56, 3.89, 36.61], [5.88, 6.43, 36.58], [5.3, 3.63, 36.15], [3.14, 5.59, 36.15], [1.74, 6.07, 35.73], [5.93, 5.13, 35.35], [4.58, 6.36, 35.35], [4.23, 4.62, 35.1], [1.24, 5.52, 34.43], [-0.46, 5.01, 34.17], [4.34, 7.57, 34.17], [3.73, 4.07, 33.8], [4.32, 2.72, 33.38], [2.33, 4.55, 33.38], [3.04, 7.5, 32.94], [1.91, 6.25, 32.91], [4.78, 7.24, 32.47], [6.78, 5.41, 32.47], [5.38, 5.88, 32.09], [1.95, 4.95, 31.67], [4.76, 2.38, 31.67], [4.4, 0.65, 31.43], [4.88, 5.34, 30.8], [3.2, 4.81, 30.5], [4.51, 3.62, 30.5], [3.89, 0.09, 30.15], [3.81, 6.34, 29.75], [5.97, 4.37, 29.75], [3.21, 3.51, 29.24], [5.55, 6.07, 29.31], [4.97, 3.2, 28.83], [2.74, 5.23, 28.83], [1.4, 5.68, 28.54], [5.45, 4.77, 28.15], [4.26, 5.86, 28.15], [3.85, 4.21, 27.68]], "largest_force_eV_per_A": 0.049}, "notes_on_the_results": {"warnings": ["In the slab of B₆O, the elements' potentials have shifted from the bulk's by amounts that differ by 0.26 eV, and their mean places its edges."]}, "run_times": ["structure search with the learned potential PET-MAD and D3 (212 atoms): 830 s on 16 vCPUs (AMD EPYC).", "r²SCAN+rVV10 potentials and edges of a bulk crystal in our DFT code, 2 runs (14 to 18 atoms): 4 to 9 s each on 16 vCPUs (AMD EPYC).", "HSE06 band edges of a bulk crystal in our DFT code, 2 runs (14 to 18 atoms): 8 to 22 s each on 16 vCPUs (Intel Xeon).", "r²SCAN+rVV10 relaxation of a slab in our DFT code, 7 runs (72 to 212 atoms): 53 to 382 s each on 16 vCPUs (AMD EPYC, Intel Xeon).", "r²SCAN+rVV10 single point of a slab in our DFT code, 7 runs (72 to 212 atoms): 38 to 322 s each on 16 vCPUs (AMD EPYC, Intel Xeon)."]}